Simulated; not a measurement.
{"material": "P6₃mc InN(11-20) on P-3m1 BaMg₂P₂(10-11)", "family": "junctions of semiconductors and insulators", "design": {"substrate": "BaMg2P2", "film": "InN", "fit": 1}, "method": "One abrupt interface between two stoichiometric slabs in vacuum, at 0 K, with the film strained to the substrate. Indices are on the axes of each space group's standard setting. Each crystal was relaxed beforehand in r²SCAN+rVV10 in VASP. The learned potential PET-MAD ranked its faces and endings, and with D3 chose the arrangement, and but for magnetic metals and some other magnets set the film's thinning and inner displacements and each slab's far face, which DFT holds as they are. r²SCAN+rVV10 in our DFT code (PAW, 480 eV, dipole correction) relaxed up to 6 Å on each side of the interface, and the same atoms of each slab alone, for up to three pairs of endings. The values are those of the pair with the highest work of separation less the cost of its two cuts, which is the potential's less what the bare slabs gain in DFT. Band edges are those of the unstrained bulk crystals in HSE06, plus any spin–orbit shift from r²SCAN in VASP, lined up by the atoms' potentials in each slab's middle, and followed to the interface along any field there.", "check_against_measurements": {"summary": "The valence offsets were compared with published measurements on 103 pairs, whatever face was measured, and the conduction offsets on 40, many of them derived from measured gaps. They were 0.91 and 0.93 eV off (root mean square). Half of the valence offsets were within 0.38 eV, but 19 missed by over 1 eV, and the worst by 3.9 eV. Sorted afterwards, those with a face that is said to be made neutral by a partly filled plane, or with a warning of a field, did no better than predicting no change, and those with a gap of over 6 eV were about 1.2 eV off. The work and the dipole are unchecked. About a fifth of the library was added after this comparison: most of its magnets, ordered alloys and semimetals, every crystal of over 24 atoms, and those with Pr, Nd or a noble gas.", "properties": {"valence offset": {"bar": "missed, with a mean error in a change of 0.92 eV, against a bar of 0.35 and 1.76 for predicting no change", "least_change_taken_as_resolved": "0.95 eV"}, "conduction offset": {"bar": "missed, with a mean error in a change of 0.70 eV, against a bar of 0.35 and 1.42 for predicting no change", "least_change_taken_as_resolved": "0.95 eV"}}}, "warnings": ["Nothing tests how far the two crystals would react in time, or whether this interface could be grown. Other faces, endings or oxygen contents can give very different values."], "caution": "Some of these results are doubtful; see the notes after them.", "substrate": {"formula": "BaMg2P2", "space_group": "P-3m1", "lattice_lengths_A": [4.35, 4.35, 7.578], "face": "(10-11)", "cells_in_the_ending": 1, "outer_planes_before_relaxing": "Mg, BaP at 0.9 Å, P at 1.2 Å, Mg at 2.0 Å", "on_the_relaxed_bare_face": "each element's outermost atom lies at a depth of 0.0 Å for Mg, 0.4 Å for P and 0.5 Å for Ba", "hse06_gap_eV": 1.76, "r2scan_rvv10_gap_without_spin_orbit_coupling_eV": 1.44, "spin_orbit_coupling_included": true, "bare_ionisation_energy_eV": 4.0, "bare_electron_affinity_eV": 2.24}, "film": {"formula": "InN", "space_group": "P6_3mc", "lattice_lengths_A": [3.54, 3.54, 5.723], "face": "(11-20)", "cells_in_the_ending": 1, "outer_planes_before_relaxing": "In₂N₂, In₂N₂ at 1.8 Å", "on_the_relaxed_bare_face": "each element's outermost atom lies at a depth of 0.0 Å for N and 0.2 Å for In", "note": "The lattice lengths are the unstrained crystal's, and the bare levels the strained film's.", "hse06_gap_eV": 0.68, "r2scan_rvv10_gap_without_spin_orbit_coupling_eV": 0.04, "spin_orbit_coupling_included": true, "bare_ionisation_energy_eV": 6.02, "bare_electron_affinity_eV": 5.33}, "fit": "3 cells of InN(11-20) on 3 of BaMg₂P₂(10-11), with [1-10-1] along [2-1-1-3], in 110.4 Å² and 261 atoms; the film is strained by +4.4% and +0.5% in the plane and −2.0% along its normal", "values": {"valence_offset_eV": -0.44, "conduction_offset_eV": -1.51, "work_of_separation_J_per_m2": 1.39, "shortest_distance_across_A": 2.0, "interface_dipole_eV": 1.57, "alignment": "staggered (type II), with the lower conduction edge in InN and the higher valence edge in BaMg₂P₂"}, "standard_errors": {"valence_offset_eV": 0.2, "conduction_offset_eV": 0.2, "interface_dipole_eV": 0.2}, "definitions": {"valence_offset_eV": "The film's valence edge less the substrate's.", "conduction_offset_eV": "The film's conduction edge less the substrate's.", "work_of_separation_J_per_m2": "The energy to part the interface into two relaxed slabs, with the film still strained.", "shortest_distance_across_A": "The shortest distance between an atom of the substrate and one of the film.", "interface_dipole_eV": "How far joining raises the film's levels against the substrate's, from where a common vacuum level puts them.", "standard_errors": "Rough allowances for tied endings, a field in a slab, charge in r²SCAN's bands or a semimetal's gap on the k-mesh. They aren't statistical, and leave out the method's own error."}, "search": ["the learned potential PET-MAD, with D3's dispersion, relaxed 32 placings, and has a work of separation of 1.33 J/m² for this one", "BaMg₂P₂ ends, before relaxing and in one cell of its face, in Mg, BaP at 0.9 Å, P at 1.2 Å, Mg at 2.0 Å", "InN ends, before relaxing and in one cell of its face, in In₂N₂, In₂N₂ at 1.8 Å"], "other_endings": [], "bonding": "shortest distance across 2.00 Å (N–Mg, the film's atom first); contacts within 1.17 times their covalent radii and 0.7 Å of both atoms' shortest: N–Mg 2.7 per nm² at 2.00–2.07 Å, N–Ba 2.7 per nm² at 2.61–2.71 Å, In–P 4.5 per nm² at 2.72–2.83 Å", "structure": {"cell_A": [[2.175, 8.463, 0.0], [-13.05, 0.0, 0.0], [0.0, 0.0, 57.6]], "symbols": "Mg P Ba P Mg Mg P Ba P Mg Mg P Ba P Mg Mg P Ba P Mg Mg P Ba P Mg Mg P Ba P Mg Mg P Ba P Mg Mg P Ba P Mg Mg P Ba P Mg Mg P Ba P Mg Mg P Ba P Mg Mg P Ba P Mg Mg P Ba P Mg Mg P Ba P Mg Mg P Ba P Mg Mg P Ba P Mg Mg P Ba P Mg Mg P Ba P Mg Mg P Ba P Mg Mg P Ba P Mg Mg P Ba P Mg In In N N In In N N In In N N In In N N In In N N In In N N In In N N In In N N In In N N In In N N In In N N In In N N In In N N In In N N In In N N In In N N In In N N In In N N In In N N In In N N In In N N In In N N In In N N In In N N In In N N In In N N In In N N In In N N In In N N In In N N In In N N In In N N In In N N In In N N In In N N In In N N In In N N In In N N In In N N", "substrate_atoms": 105, "positions_from_the_learned_potential_A": [[-8.7, 3.19, 6.71], [-6.52, 4.41, 7.1], [-8.7, 6.9, 7.21], [-8.7, 0.82, 7.55], [-6.52, 1.99, 8.38], [-6.52, 4.85, 9.69], [-8.7, 6.1, 10.44], [-8.7, 0.07, 10.7], [-6.53, 2.53, 10.91], [-8.7, 3.76, 11.65], [-8.7, 6.54, 13.08], [-6.52, 7.78, 13.86], [-6.52, 1.76, 14.05], [-8.7, 4.2, 14.24], [-6.52, 5.43, 15.03], [-6.52, 8.22, 16.45], [-6.52, 0.99, 17.24], [-8.7, 3.43, 17.43], [-6.52, 5.87, 17.61], [-8.7, 7.11, 18.4], [-6.52, 1.43, 19.82], [-8.7, 2.67, 20.61], [-6.52, 5.11, 20.8], [-8.7, 7.55, 20.99], [-8.7, 0.33, 21.77], [-8.7, 3.11, 23.2], [-6.55, 4.31, 23.95], [-8.7, 6.81, 24.16], [-8.73, 0.72, 24.32], [-6.52, 1.84, 24.99], [-6.57, 4.6, 26.48], [-8.74, 5.98, 27.46], [-6.55, 8.26, 27.64], [-6.52, 2.11, 27.49], [-8.54, 3.6, 28.39], [-4.35, 3.19, 6.71], [-2.17, 4.41, 7.1], [-4.35, 6.9, 7.21], [-4.35, 0.82, 7.55], [-2.17, 1.99, 8.38], [-2.17, 4.85, 9.69], [-4.35, 6.1, 10.44], [-4.35, 0.07, 10.7], [-2.18, 2.53, 10.91], [-4.35, 3.76, 11.65], [-4.35, 6.54, 13.08], [-2.17, 7.78, 13.86], [-2.17, 1.76, 14.05], [-4.35, 4.2, 14.24], [-2.17, 5.43, 15.03], [-2.17, 8.22, 16.45], [-2.17, 0.99, 17.24], [-4.35, 3.43, 17.43], [-2.17, 5.87, 17.61], [-4.35, 7.11, 18.4], [-2.17, 1.43, 19.82], [-4.35, 2.67, 20.61], [-2.17, 5.11, 20.8], [-4.35, 7.55, 20.99], [-4.35, 0.33, 21.77], [-4.35, 3.11, 23.2], [-2.18, 4.36, 24.0], [-4.34, 6.76, 24.26], [-4.31, 0.76, 24.36], [-2.16, 2.03, 25.2], [-2.07, 4.81, 26.59], [-4.53, 5.66, 27.41], [-2.43, 7.9, 28.31], [-1.8, 2.67, 27.9], [-4.25, 3.04, 28.15], [0.0, 3.19, 6.71], [-10.87, 4.41, 7.1], [0.0, 6.9, 7.21], [0.0, 0.82, 7.55], [-10.87, 1.99, 8.38], [-10.88, 4.85, 9.69], [-0.0, 6.1, 10.44], [-0.0, 0.07, 10.7], [-10.88, 2.53, 10.91], [0.0, 3.76, 11.65], [-0.0, 6.54, 13.08], [-10.88, 7.78, 13.86], [-10.88, 1.76, 14.05], [-0.0, 4.2, 14.24], [-10.88, 5.43, 15.03], [-10.88, 8.22, 16.45], [-10.88, 0.99, 17.24], [-0.0, 3.43, 17.43], [-10.88, 5.87, 17.61], [0.0, 7.11, 18.4], [-10.88, 1.43, 19.82], [0.0, 2.67, 20.61], [-10.88, 5.11, 20.8], [-0.0, 7.55, 20.99], [0.0, 0.33, 21.77], [-0.0, 3.11, 23.2], [-10.87, 4.35, 23.97], [-0.03, 6.86, 24.16], [0.01, 0.8, 24.35], [-10.85, 1.99, 25.11], [-10.8, 4.91, 26.46], [0.04, 6.29, 27.25], [0.04, 0.2, 27.56], [-10.74, 2.51, 27.67], [0.45, 4.03, 28.45], [0.39, 7.38, 50.64], [-1.37, 4.51, 50.64], [-3.02, 5.75, 50.88], [0.5, 5.32, 50.89], [-11.39, 4.67, 49.22], [-2.86, 7.09, 49.21], [-1.53, 2.95, 49.17], [-0.96, 8.15, 49.17], [0.2, 7.51, 47.4], [-1.39, 4.26, 47.4], [-2.97, 5.77, 47.44], [0.52, 5.33, 47.45], [-11.41, 4.69, 45.7], [-2.85, 7.07, 45.7], [-1.52, 2.94, 45.7], [-0.95, 8.16, 45.7], [0.19, 7.51, 43.97], [-1.4, 4.25, 43.96], [-2.97, 5.76, 43.96], [0.5, 5.34, 43.97], [-11.41, 4.69, 42.23], [-2.85, 7.07, 42.23], [-1.52, 2.94, 42.23], [-0.95, 8.16, 42.23], [0.19, 7.51, 40.49], [-1.4, 4.25, 40.49], [-2.97, 5.76, 40.49], [0.5, 5.34, 40.49], [-11.41, 4.69, 38.76], [-2.85, 7.07, 38.76], [-1.52, 2.94, 38.76], [-0.95, 8.16, 38.76], [0.19, 7.51, 37.02], [-1.4, 4.25, 37.02], [-2.97, 5.76, 37.02], [0.5, 5.34, 37.02], [-11.41, 4.69, 35.29], [-2.85, 7.07, 35.29], [-1.52, 2.94, 35.29], [-0.95, 8.16, 35.29], [0.18, 7.5, 33.56], [-1.4, 4.23, 33.57], [-2.97, 5.77, 33.56], [0.49, 5.33, 33.57], [-11.42, 4.55, 31.89], [-2.8, 7.14, 31.89], [-1.57, 2.83, 31.89], [-0.88, 8.15, 31.68], [0.39, 7.07, 30.19], [-1.66, 4.22, 30.28], [-2.87, 5.95, 30.16], [0.38, 4.96, 30.25], [-4.68, 4.56, 50.64], [-6.45, 1.69, 50.64], [-8.09, 2.93, 50.88], [-4.57, 2.49, 50.89], [-3.41, 1.85, 49.22], [-7.94, 4.27, 49.21], [-6.6, 0.12, 49.17], [-6.03, 5.33, 49.17], [-4.88, 4.69, 47.4], [-6.47, 1.44, 47.4], [-8.05, 2.95, 47.44], [-4.56, 2.51, 47.45], [-3.44, 1.87, 45.7], [-7.93, 4.25, 45.7], [-6.6, 0.12, 45.7], [-6.02, 5.34, 45.7], [-4.89, 4.69, 43.97], [-6.48, 1.43, 43.96], [-8.05, 2.94, 43.96], [-4.57, 2.52, 43.97], [-3.44, 1.87, 42.23], [-7.93, 4.25, 42.23], [-6.6, 0.12, 42.23], [-6.02, 5.34, 42.23], [-4.89, 4.69, 40.49], [-6.48, 1.43, 40.49], [-8.05, 2.94, 40.49], [-4.57, 2.52, 40.49], [-3.44, 1.87, 38.76], [-7.93, 4.25, 38.76], [-6.6, 0.12, 38.76], [-6.02, 5.34, 38.76], [-4.89, 4.69, 37.02], [-6.48, 1.43, 37.02], [-8.05, 2.94, 37.02], [-4.57, 2.52, 37.02], [-3.44, 1.87, 35.29], [-7.93, 4.25, 35.29], [-6.6, 0.12, 35.29], [-6.02, 5.34, 35.29], [-4.89, 4.7, 33.54], [-6.47, 1.45, 33.58], [-8.06, 2.93, 33.58], [-4.57, 2.52, 33.55], [-3.49, 1.87, 31.77], [-7.93, 4.31, 31.9], [-6.53, 0.24, 31.72], [-6.04, 5.45, 31.8], [-4.81, 5.05, 30.09], [-6.52, 1.86, 30.21], [-8.28, 2.99, 30.28], [-4.6, 2.82, 30.17], [-9.76, 1.74, 50.64], [-9.35, 7.33, 50.64], [-0.12, 0.11, 50.88], [-7.47, 8.14, 50.89], [-6.31, 7.49, 49.22], [0.04, 1.45, 49.21], [-9.5, 5.77, 49.17], [-11.11, 2.51, 49.17], [-9.95, 1.86, 47.4], [-9.37, 7.08, 47.4], [-0.07, 0.13, 47.44], [-7.46, 8.15, 47.45], [-6.34, 7.51, 45.7], [0.05, 1.43, 45.7], [-9.5, 5.76, 45.7], [-11.1, 2.52, 45.7], [-9.96, 1.87, 43.97], [-9.38, 7.07, 43.96], [-0.07, 0.12, 43.96], [-7.47, 8.16, 43.97], [-6.34, 7.51, 42.23], [0.05, 1.43, 42.23], [-9.5, 5.76, 42.23], [-11.1, 2.52, 42.23], [-9.96, 1.87, 40.49], [-9.38, 7.07, 40.49], [-0.07, 0.12, 40.49], [-7.47, 8.16, 40.49], [-6.34, 7.51, 38.76], [0.05, 1.43, 38.76], [-9.5, 5.76, 38.76], [-11.1, 2.52, 38.76], [-9.96, 1.87, 37.02], [-9.38, 7.07, 37.02], [-0.07, 0.12, 37.02], [-7.47, 8.16, 37.02], [-6.34, 7.51, 35.29], [0.05, 1.43, 35.29], [-9.5, 5.76, 35.29], [-11.1, 2.52, 35.29], [-9.97, 1.84, 33.59], [-9.38, 7.07, 33.55], [-0.09, 0.09, 33.58], [-7.46, 8.15, 33.56], [-6.3, 7.63, 31.81], [-0.04, 1.27, 31.75], [-9.54, 5.72, 31.83], [-11.21, 2.4, 31.9], [-10.08, 1.79, 30.22], [-9.19, 6.95, 30.09], [-10.91, 8.27, 30.14], [-7.44, 8.19, 30.1]], "relaxed_positions_A": [[-8.7, 3.19, 6.71], [-6.52, 4.41, 7.1], [-8.7, 6.9, 7.21], [-8.7, 0.82, 7.55], [-6.52, 1.99, 8.38], [-6.52, 4.85, 9.69], [-8.7, 6.1, 10.44], [-8.7, 0.07, 10.7], [-6.53, 2.53, 10.91], [-8.7, 3.76, 11.65], [-8.7, 6.54, 13.08], [-6.52, 7.78, 13.86], [-6.52, 1.76, 14.05], [-8.7, 4.2, 14.24], [-6.52, 5.43, 15.03], [-6.52, 8.22, 16.45], [-6.52, 0.99, 17.24], [-8.7, 3.43, 17.43], [-6.52, 5.87, 17.61], [-8.7, 7.11, 18.4], [-6.52, 1.43, 19.82], [-8.7, 2.67, 20.61], [-6.52, 5.11, 20.8], [-8.7, 7.55, 20.99], [-8.7, 0.33, 21.77], [-8.7, 3.11, 23.2], [-6.55, 4.31, 23.96], [-8.7, 6.82, 24.16], [-8.73, 0.72, 24.33], [-6.52, 1.85, 24.99], [-6.58, 4.61, 26.49], [-8.74, 5.98, 27.48], [-6.55, 8.26, 27.66], [-6.52, 2.11, 27.5], [-8.54, 3.61, 28.4], [-4.35, 3.19, 6.71], [-2.17, 4.41, 7.1], [-4.35, 6.9, 7.21], [-4.35, 0.82, 7.55], [-2.17, 1.99, 8.38], [-2.17, 4.85, 9.69], [-4.35, 6.1, 10.44], [-4.35, 0.07, 10.7], [-2.18, 2.53, 10.91], [-4.35, 3.76, 11.65], [-4.35, 6.54, 13.08], [-2.17, 7.78, 13.86], [-2.17, 1.76, 14.05], [-4.35, 4.2, 14.24], [-2.17, 5.43, 15.03], [-2.17, 8.22, 16.45], [-2.17, 0.99, 17.24], [-4.35, 3.43, 17.43], [-2.17, 5.87, 17.61], [-4.35, 7.11, 18.4], [-2.17, 1.43, 19.82], [-4.35, 2.67, 20.61], [-2.17, 5.11, 20.8], [-4.35, 7.55, 20.99], [-4.35, 0.33, 21.77], [-4.35, 3.11, 23.2], [-2.18, 4.36, 24.02], [-4.34, 6.77, 24.26], [-4.31, 0.76, 24.37], [-2.17, 2.03, 25.2], [-2.08, 4.83, 26.6], [-4.53, 5.67, 27.43], [-2.44, 7.91, 28.37], [-1.8, 2.69, 27.91], [-4.25, 3.04, 28.15], [0.0, 3.19, 6.71], [-10.87, 4.41, 7.1], [0.0, 6.9, 7.21], [0.0, 0.82, 7.55], [-10.87, 1.99, 8.38], [-10.88, 4.85, 9.69], [-0.0, 6.1, 10.44], [-0.0, 0.07, 10.7], [-10.88, 2.53, 10.91], [0.0, 3.76, 11.65], [0.0, 6.54, 13.08], [-10.88, 7.78, 13.86], [-10.88, 1.76, 14.05], [0.0, 4.2, 14.24], [-10.88, 5.43, 15.03], [-10.88, 8.22, 16.45], [-10.88, 0.99, 17.24], [0.0, 3.43, 17.43], [-10.88, 5.87, 17.61], [0.0, 7.11, 18.4], [-10.88, 1.43, 19.82], [0.0, 2.67, 20.61], [-10.88, 5.11, 20.8], [0.0, 7.55, 20.99], [0.0, 0.33, 21.77], [0.0, 3.11, 23.2], [-10.87, 4.36, 23.97], [-0.02, 6.87, 24.16], [0.01, 0.8, 24.36], [-10.84, 1.99, 25.11], [-10.8, 4.92, 26.47], [0.04, 6.31, 27.26], [0.04, 0.21, 27.58], [-10.74, 2.51, 27.68], [0.46, 4.04, 28.46], [0.39, 7.38, 50.65], [-1.37, 4.5, 50.65], [-3.02, 5.75, 50.89], [0.5, 5.31, 50.9], [-11.39, 4.66, 49.23], [-2.86, 7.09, 49.22], [-1.53, 2.94, 49.18], [-0.96, 8.15, 49.18], [0.2, 7.5, 47.41], [-1.39, 4.26, 47.41], [-2.97, 5.77, 47.45], [0.52, 5.33, 47.46], [-11.41, 4.69, 45.71], [-2.85, 7.07, 45.71], [-1.52, 2.94, 45.71], [-0.95, 8.16, 45.71], [0.19, 7.51, 43.98], [-1.4, 4.25, 43.97], [-2.97, 5.76, 43.97], [0.5, 5.34, 43.98], [-11.41, 4.69, 42.24], [-2.85, 7.07, 42.24], [-1.52, 2.94, 42.24], [-0.95, 8.16, 42.24], [0.19, 7.51, 40.5], [-1.4, 4.25, 40.5], [-2.97, 5.76, 40.5], [0.5, 5.34, 40.5], [-11.41, 4.69, 38.77], [-2.85, 7.07, 38.77], [-1.52, 2.94, 38.77], [-0.95, 8.16, 38.77], [0.19, 7.51, 37.03], [-1.4, 4.25, 37.03], [-2.97, 5.76, 37.03], [0.5, 5.34, 37.03], [-11.41, 4.69, 35.3], [-2.85, 7.07, 35.3], [-1.52, 2.94, 35.3], [-0.95, 8.16, 35.3], [0.18, 7.51, 33.55], [-1.39, 4.23, 33.57], [-2.97, 5.76, 33.58], [0.49, 5.33, 33.59], [-11.42, 4.55, 31.9], [-2.8, 7.14, 31.9], [-1.56, 2.83, 31.91], [-0.88, 8.15, 31.68], [0.4, 7.07, 30.19], [-1.66, 4.21, 30.28], [-2.87, 5.93, 30.18], [0.38, 4.96, 30.26], [-4.68, 4.55, 50.65], [-6.45, 1.68, 50.65], [-8.09, 2.93, 50.89], [-4.57, 2.49, 50.9], [-3.41, 1.84, 49.23], [-7.94, 4.27, 49.22], [-6.6, 0.12, 49.18], [-6.03, 5.33, 49.18], [-4.88, 4.68, 47.41], [-6.47, 1.44, 47.41], [-8.05, 2.95, 47.45], [-4.56, 2.51, 47.46], [-3.44, 1.87, 45.71], [-7.93, 4.25, 45.71], [-6.6, 0.12, 45.71], [-6.02, 5.34, 45.71], [-4.89, 4.69, 43.98], [-6.48, 1.43, 43.97], [-8.05, 2.94, 43.97], [-4.57, 2.51, 43.98], [-3.44, 1.87, 42.24], [-7.93, 4.25, 42.24], [-6.6, 0.12, 42.24], [-6.02, 5.34, 42.24], [-4.89, 4.69, 40.5], [-6.48, 1.43, 40.5], [-8.05, 2.94, 40.5], [-4.57, 2.51, 40.5], [-3.44, 1.87, 38.77], [-7.93, 4.25, 38.77], [-6.6, 0.12, 38.77], [-6.02, 5.34, 38.77], [-4.89, 4.69, 37.03], [-6.48, 1.43, 37.03], [-8.05, 2.94, 37.03], [-4.57, 2.51, 37.03], [-3.44, 1.87, 35.3], [-7.93, 4.25, 35.3], [-6.6, 0.12, 35.3], [-6.02, 5.34, 35.3], [-4.89, 4.7, 33.54], [-6.47, 1.45, 33.58], [-8.06, 2.93, 33.59], [-4.57, 2.52, 33.56], [-3.48, 1.87, 31.77], [-7.93, 4.32, 31.91], [-6.54, 0.23, 31.73], [-6.04, 5.45, 31.82], [-4.81, 5.04, 30.1], [-6.52, 1.87, 30.23], [-8.29, 3.0, 30.29], [-4.6, 2.82, 30.18], [-9.76, 1.73, 50.65], [-9.35, 7.33, 50.65], [-0.12, 0.11, 50.89], [-7.47, 8.14, 50.9], [-6.31, 7.49, 49.23], [0.04, 1.45, 49.22], [-9.5, 5.76, 49.18], [-11.11, 2.51, 49.18], [-9.95, 1.86, 47.41], [-9.37, 7.08, 47.41], [-0.07, 0.13, 47.45], [-7.46, 8.15, 47.46], [-6.34, 7.51, 45.71], [0.05, 1.43, 45.71], [-9.5, 5.76, 45.71], [-11.1, 2.51, 45.71], [-9.96, 1.87, 43.98], [-9.38, 7.07, 43.97], [-0.07, 0.12, 43.97], [-7.47, 8.16, 43.98], [-6.34, 7.51, 42.24], [0.05, 1.43, 42.24], [-9.5, 5.76, 42.24], [-11.1, 2.51, 42.24], [-9.96, 1.87, 40.5], [-9.38, 7.07, 40.5], [-0.07, 0.12, 40.5], [-7.47, 8.16, 40.5], [-6.34, 7.51, 38.77], [0.05, 1.43, 38.77], [-9.5, 5.76, 38.77], [-11.1, 2.51, 38.77], [-9.96, 1.87, 37.03], [-9.38, 7.07, 37.03], [-0.07, 0.12, 37.03], [-7.47, 8.16, 37.03], [-6.34, 7.51, 35.3], [0.05, 1.43, 35.3], [-9.5, 5.76, 35.3], [-11.1, 2.51, 35.3], [-9.97, 1.84, 33.59], [-9.39, 7.07, 33.55], [-0.09, 0.09, 33.59], [-7.47, 8.15, 33.58], [-6.3, 7.63, 31.81], [-0.04, 1.27, 31.76], [-9.55, 5.73, 31.84], [-11.21, 2.4, 31.91], [-10.08, 1.8, 30.23], [-9.19, 6.95, 30.08], [-10.91, 8.27, 30.16], [-7.44, 8.19, 30.11]], "largest_force_eV_per_A": 0.064}, "notes_on_the_results": {"warnings": ["r²SCAN all but closes InN's gap, so its edges are less sure.", "In r²SCAN's narrower gaps the two crystals' bands overlap, so charge that passes between them may make the offsets too small."]}, "run_times": ["structure search with the learned potential PET-MAD and D3 (261 atoms): 494 s on 16 vCPUs (AMD EPYC).", "r²SCAN+rVV10 potentials and edges of a bulk crystal in our DFT code, 2 runs (4 to 5 atoms): 4 s each on 16 vCPUs (AMD EPYC).", "HSE06 band edges of a bulk crystal in our DFT code, 2 runs (4 to 5 atoms): 6 to 8 s each on 16 vCPUs (AMD EPYC).", "r²SCAN+rVV10 relaxation of a slab in our DFT code, 3 runs (105 to 261 atoms): 57 to 600 s each on 16 vCPUs (Intel Xeon).", "r²SCAN+rVV10 single point of a slab in our DFT code (261 atoms): 274 s on 60 vCPUs (Intel Xeon).", "r²SCAN+rVV10 single point of a slab in our DFT code, 2 runs (105 to 156 atoms): 103 to 108 s each on 16 vCPUs (AMD EPYC, Intel Xeon)."]}